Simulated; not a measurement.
{"formula": "Dy6CrSi2S14", "space_group": "P1", "property": "Bader charges", "method": {"name": "r²SCAN, with Bader's analysis of the density", "program": "our DFT code", "known_error": "In our tests on ten compounds of lanthanides with 4f in the core, our DFT code's charge on the lanthanide was 0.03 to 0.08 e higher than VASP's, and no other element's differed by more."}, "notes": ["Sites are numbered by element in the order of the structure's list, and are given only where an element's atoms differ by 0.05 e or more.", "A Bader charge is not an oxidation state: in a salt it's usually smaller, and in an alloy it also counts how the atoms share the space.", "Our own script averages the atoms' charges, and gives any maximum of the density on a bond between two like atoms of a non-metal or metalloid to those atoms.", "The remaining notes are on the crystal's structure and ground state.", "Dy is calculated as trivalent, with its 4f electrons held in the core, so their moment and levels are left out. Its PAW file is pslibrary's, regenerated with an added f projector that was set by agreement with VASP.", "r²SCAN can choose the wrong magnetic order, or give one to a crystal that really has none."], "caution": "The crystal's structure or ground state is in some doubt; see the notes after the results.", "values": {"mean_charges_e": {"Dy": 1.98, "Cr": 1.2, "Si": 2.72, "S": -1.32}, "charges_of_unlike_sites_e": {"S1": -1.27, "S2": -1.27, "S3": -1.29, "S4": -1.35, "S5": -1.35, "S6": -1.35, "S7": -1.39, "S8": -1.28, "S9": -1.26, "S10": -1.26, "S11": -1.35, "S12": -1.35, "S13": -1.35, "S14": -1.39}, "mean_basin_volumes_Å3": {"Dy": 15.6, "Cr": 10.8, "Si": 5.3, "S": 25.6}}, "structure": {"cell": {"a": 5.67, "b": 9.745, "c": 9.84, "alpha": 60.59, "beta": 89.61, "gamma": 89.99}, "sites": [["Dy", "1a", 0, 0, 0], ["Dy", "1a", 0.0014, 0.5146, 0.9041], ["Dy", "1a", 0.4952, 0.7447, 0.546], ["Dy", "1a", 0.496, 0.6438, 0.1338], ["Dy", "1a", 0.4985, 0.2271, 0.6424], ["Dy", "1a", 0.9977, 0.1033, 0.4094], ["Cr", "1a", 0.7809, 0.8728, 0.7694], ["Si", "1a", 0.4149, 0.2038, 0.1046], ["Si", "1a", 0.9078, 0.5402, 0.4394], ["S", "1a", 0.0139, 0.1168, 0.6829], ["S", "1a", 0.0161, 0.7848, 0.616], ["S", "1a", 0.0319, 0.7082, 0.032], ["S", "1a", 0.2655, 0.3524, 0.1841], ["S", "1a", 0.2649, 0.9759, 0.2474], ["S", "1a", 0.2684, 0.2868, 0.8782], ["S", "1a", 0.2776, 0.5372, 0.443], ["S", "1a", 0.5298, 0.0356, 0.5125], ["S", "1a", 0.546, 0.962, 0.9243], ["S", "1a", 0.5469, 0.6301, 0.8644], ["S", "1a", 0.7591, 0.4573, 0.6659], ["S", "1a", 0.7603, 0.3936, 0.3573], ["S", "1a", 0.7597, 0.768, 0.2971], ["S", "1a", 0.7845, 0.2068, 0.1027]], "relaxed_in": "r²SCAN", "starting_structure": "a guess, made by putting other elements into another crystal's structure, and relaxing or resizing it with learned potentials"}, "ground_state": {"method": "r²SCAN", "program": "our DFT code", "energy_above_hull_meV_per_atom": 0, "magnetic_order_without_4f_moments": "antiferromagnetic"}, "notes_on_the_results": {"notes": ["The remaining notes are on the crystal's structure and ground state.", "The crystal's relaxation began in space group P3 with 23 atoms in the primitive cell, and didn't keep that symmetry.", "Without a U, the gap in r²SCAN of a compound with moments on an open d shell can be several times too narrow."]}, "run_times": {"this_property": ["Our DFT code, r²SCAN single point with Bader charges (46 atoms, 48 k-points, spin-polarised): 2.8 min on 16 vCPUs (Intel Xeon)."]}}